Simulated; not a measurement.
{"material": "I4/mmm Cs₂HgO₂(101) on I4/mmm Bi₂O₂Se(103)", "family": "junctions of semiconductors and insulators", "design": {"substrate": "Bi2O2Se", "film": "Cs2HgO2", "fit": 1}, "method": "One abrupt interface between two stoichiometric slabs in vacuum, at 0 K, with the film strained to the substrate. Indices are on the axes of each space group's standard setting. Each crystal was relaxed beforehand in r²SCAN+rVV10 in VASP. The learned potential PET-MAD ranked its faces and endings, and with D3 chose the arrangement, and but for magnetic metals and some other magnets set the film's thinning and inner displacements and each slab's far face, which DFT holds as they are. r²SCAN+rVV10 in our DFT code (PAW, 480 eV, dipole correction) relaxed up to 6 Å on each side of the interface, and the same atoms of each slab alone, for up to three pairs of endings. The values are those of the pair with the highest work of separation less the cost of its two cuts, which is the potential's less what the bare slabs gain in DFT. Band edges are those of the unstrained bulk crystals in HSE06, plus any spin–orbit shift, lined up by the atoms' potentials in each slab's middle, and followed to the interface along any field there. The spin–orbit shifts of Bi₂O₂Se are HSE06's own, on that build. They're how far the whole zone's edges move, against the mean potential, when the coupling is turned on. The spin–orbit shifts of Cs₂HgO₂ are from r²SCAN in VASP.", "check_against_measurements": {"summary": "The valence offsets were compared with published measurements on 103 pairs, whatever face was measured, and the conduction offsets on 40, many of them derived from measured gaps. They were 0.91 and 0.93 eV off (root mean square). Half of the valence offsets were within 0.38 eV, but 19 missed by over 1 eV, and the worst by 3.9 eV. Sorted afterwards, those with a face that is said to be made neutral by a partly filled plane, or with a warning of a field, did no better than predicting no change, and those with a gap of over 6 eV were about 1.2 eV off. The work and the dipole are unchecked. About a fifth of the library was added after this comparison: most of its magnets, ordered alloys and semimetals, every crystal of over 24 atoms, and those with Pr, Nd or a noble gas.", "properties": {"valence offset": {"bar": "missed, with a mean error in a change of 0.92 eV, against a bar of 0.35 and 1.76 for predicting no change", "least_change_taken_as_resolved": "0.95 eV"}, "conduction offset": {"bar": "missed, with a mean error in a change of 0.70 eV, against a bar of 0.35 and 1.42 for predicting no change", "least_change_taken_as_resolved": "0.95 eV"}}}, "known_limit": "Our DFT code often warns that a k-mesh, which is shifted off Γ, lacks the crystal's symmetry. For 107 bulk crystals with that warning, the HSE06 gaps were within 0.1 eV of VASP's. Its effect on the slabs is untested.", "warnings": ["Nothing tests how far the two crystals would react in time, or whether this interface could be grown. Other faces, endings or oxygen contents can give very different values."], "caution": "Some of these results are doubtful; see the notes after them.", "substrate": {"formula": "Bi2O2Se", "space_group": "I4/mmm", "lattice_lengths_A": [3.884, 3.884, 12.224], "face": "(103)", "cells_in_the_ending": 1, "outer_planes_before_relaxing": "O, BiSe at 0.6 Å, Bi at 0.9 Å, O at 1.4 Å", "on_the_relaxed_bare_face": "each element's outermost atom lies at a depth of 0.0 Å for O, 0.6 Å for Bi and 0.8 Å for Se", "hse06_gap_eV": 0.86, "r2scan_rvv10_gap_without_spin_orbit_coupling_eV": 0.85, "spin_orbit_coupling_included": true, "bare_ionisation_energy_eV": 5.48, "bare_electron_affinity_eV": 4.62}, "film": {"formula": "Cs2HgO2", "space_group": "I4/mmm", "lattice_lengths_A": [4.358, 4.358, 14.579], "face": "(101)", "cells_in_the_ending": 1, "outer_planes_before_relaxing": "Cs, O at 0.8 Å, Hg at 1.4 Å, O at 2.0 Å", "on_the_relaxed_bare_face": "each element's outermost atom lies at a depth of 0.0 Å for Cs, 1.0 Å for O and 1.3 Å for Hg", "note": "The lattice lengths are the unstrained crystal's, and the bare levels the strained film's.", "hse06_gap_eV": 3.41, "r2scan_rvv10_gap_without_spin_orbit_coupling_eV": 2.44, "spin_orbit_coupling_included": true, "bare_ionisation_energy_eV": 3.86, "bare_electron_affinity_eV": 0.45}, "fit": "2 cells of Cs₂HgO₂(101) on 2 of Bi₂O₂Se(103), with [1-1-1] along [010], in 65.6 Å² and 130 atoms; the film is strained by +2.3% and −3.3% in the plane and +1.3% along its normal", "values": {"valence_offset_eV": -1.5, "conduction_offset_eV": 1.05, "work_of_separation_J_per_m2": 0.63, "shortest_distance_across_A": 2.17, "interface_dipole_eV": -3.12, "alignment": "straddling (type I), with the lower conduction edge in Bi₂O₂Se and the higher valence edge in Bi₂O₂Se"}, "standard_errors": {}, "definitions": {"valence_offset_eV": "The film's valence edge less the substrate's.", "conduction_offset_eV": "The film's conduction edge less the substrate's.", "work_of_separation_J_per_m2": "The energy to part the interface into two relaxed slabs, with the film still strained.", "shortest_distance_across_A": "The shortest distance between an atom of the substrate and one of the film.", "interface_dipole_eV": "How far joining raises the film's levels against the substrate's, from where a common vacuum level puts them."}, "search": ["the learned potential PET-MAD, with D3's dispersion, relaxed 32 placings, and has a work of separation of 0.65 J/m² for this one", "Bi₂O₂Se ends, before relaxing and in one cell of its face, in O, BiSe at 0.6 Å, Bi at 0.9 Å, O at 1.4 Å", "Cs₂HgO₂ ends, before relaxing and in one cell of its face, in Cs, O at 0.8 Å, Hg at 1.4 Å, O at 2.0 Å"], "other_endings": [], "bonding": "shortest distance across 2.17 Å (O–Bi, the film's atom first); contacts within 1.17 times their covalent radii and 0.7 Å of both atoms' shortest: O–Bi 1.5 per nm² at 2.17 Å, Cs–O 6.1 per nm² at 3.01–3.58 Å, Cs–Se 3.0 per nm² at 3.32–3.77 Å, Cs–Bi 3.0 per nm² at 3.49–3.66 Å", "structure": {"cell_A": [[-7.769, 0.0, 0.0], [-1.942, -8.444, 0.0], [0.0, 0.0, 56.0]], "symbols": "O Bi Se Bi O O Bi Se Bi O O Bi Se Bi O O Bi Se Bi O O Bi Se Bi O O Bi Se Bi O O Bi Se Bi O O Bi Se Bi O O Bi Se Bi O O Bi Se Bi O O Bi Se Bi O O Bi Se Bi O O Bi Se Bi O O Bi Se Bi O O Bi Se Bi O O Bi Se Bi O Cs O Hg O Cs Cs O Hg O Cs Cs O Hg O Cs Cs O Hg O Cs Cs O Hg O Cs Cs O Hg O Cs Cs O Hg O Cs Cs O Hg O Cs Cs O Hg O Cs Cs O Hg O Cs", "substrate_atoms": 80, "positions_from_the_learned_potential_A": [[-3.91, -1.76, 6.84], [-3.91, -4.0, 7.37], [-5.84, -6.45, 7.63], [-5.91, -0.92, 7.67], [-5.85, -3.07, 8.17], [-3.89, -4.31, 9.56], [-3.89, -6.6, 9.96], [-3.86, -0.81, 10.19], [-5.84, -3.46, 10.51], [-5.83, -5.65, 10.98], [-3.88, -7.04, 12.35], [-5.83, -0.85, 12.88], [-3.88, -3.49, 13.05], [-5.83, -6.13, 13.22], [-5.83, -8.38, 13.75], [-5.83, -1.27, 15.16], [-5.83, -3.53, 15.69], [-3.88, -6.17, 15.86], [-3.88, -0.36, 16.03], [-3.88, -2.62, 16.56], [-5.83, -3.96, 17.97], [-5.83, -6.21, 18.5], [-5.83, -0.4, 18.67], [-3.88, -3.04, 18.84], [-3.88, -5.3, 19.37], [-5.83, -6.64, 20.78], [-3.88, -0.44, 21.32], [-5.83, -3.08, 21.48], [-3.88, -5.72, 21.65], [-3.88, -7.98, 22.19], [-3.87, -0.85, 23.58], [-3.95, -3.08, 24.09], [-5.83, -5.76, 24.28], [-3.84, -8.41, 24.44], [-5.85, -2.17, 24.96], [-3.81, -3.57, 26.28], [-3.74, -5.67, 26.69], [-4.04, -0.11, 26.95], [-6.09, -2.23, 27.43], [-5.45, -5.15, 27.98], [-7.8, -1.76, 6.84], [-7.79, -4.0, 7.37], [-1.95, -6.45, 7.63], [-2.02, -0.92, 7.67], [-1.96, -3.07, 8.17], [-7.78, -4.31, 9.56], [-7.77, -6.6, 9.96], [-7.74, -0.81, 10.19], [-1.95, -3.46, 10.51], [-1.95, -5.65, 10.98], [-7.77, -7.04, 12.35], [-1.94, -0.85, 12.88], [-7.77, -3.49, 13.05], [-1.94, -6.13, 13.22], [-1.94, -8.38, 13.75], [-1.94, -1.27, 15.16], [-1.94, -3.53, 15.69], [-7.77, -6.17, 15.86], [-7.77, -0.36, 16.03], [-7.77, -2.62, 16.56], [-1.94, -3.96, 17.97], [-1.94, -6.21, 18.5], [-1.94, -0.4, 18.67], [-7.77, -3.04, 18.84], [-7.77, -5.3, 19.37], [-1.94, -6.64, 20.78], [-7.77, -0.44, 21.32], [-1.94, -3.08, 21.48], [-7.77, -5.72, 21.65], [-7.77, -7.98, 22.19], [-7.8, -0.89, 23.56], [-7.69, -3.17, 24.18], [-1.94, -5.81, 24.21], [-7.77, -8.34, 24.48], [-1.91, -2.24, 25.0], [-7.75, -3.55, 26.5], [-7.36, -6.0, 27.55], [-0.04, -0.13, 27.2], [-1.9, -2.76, 27.14], [-2.13, -4.88, 27.95], [-7.45, -2.08, 49.16], [-4.99, -2.7, 48.1], [-3.17, -3.34, 47.84], [-1.32, -3.96, 47.48], [-5.46, -0.38, 46.3], [-1.19, -1.76, 45.0], [-6.23, -2.23, 44.1], [-4.55, -3.08, 43.49], [-2.87, -3.91, 42.87], [-6.84, -0.07, 42.08], [-2.48, -1.5, 40.65], [-7.42, -1.88, 39.87], [-5.74, -2.73, 39.25], [-4.06, -3.56, 38.64], [-1.24, -3.95, 37.85], [-3.68, -1.16, 36.42], [-0.85, -1.54, 35.64], [-6.94, -2.38, 35.02], [-5.25, -3.1, 34.28], [-2.43, -3.61, 33.65], [-5.08, -0.77, 32.16], [-2.2, -1.5, 31.45], [-0.5, -1.94, 30.55], [-6.53, -2.41, 29.74], [-3.88, -3.48, 29.91], [-8.42, -6.31, 49.16], [-5.96, -6.93, 48.1], [-4.14, -7.57, 47.84], [-2.29, -8.18, 47.48], [-6.43, -4.6, 46.3], [-2.16, -5.98, 45.0], [-7.2, -6.45, 44.1], [-5.52, -7.3, 43.49], [-3.84, -8.13, 42.87], [-7.81, -4.29, 42.08], [-3.45, -5.72, 40.65], [-8.39, -6.1, 39.87], [-6.72, -6.95, 39.25], [-5.03, -7.79, 38.64], [-2.21, -8.17, 37.85], [-4.65, -5.38, 36.42], [-1.82, -5.76, 35.64], [-7.91, -6.61, 35.02], [-6.23, -7.35, 34.3], [-3.41, -7.87, 33.63], [-6.06, -5.07, 32.28], [-3.06, -5.72, 31.56], [-1.41, -6.06, 30.54], [-7.4, -6.4, 29.68], [-4.55, -7.56, 29.76]], "relaxed_positions_A": [[-3.91, -1.76, 6.84], [-3.91, -4.0, 7.37], [-5.84, -6.45, 7.63], [-5.91, -0.92, 7.67], [-5.85, -3.07, 8.17], [-3.89, -4.31, 9.56], [-3.89, -6.6, 9.96], [-3.86, -0.81, 10.19], [-5.84, -3.46, 10.51], [-5.83, -5.65, 10.98], [-3.88, -7.04, 12.35], [-5.83, -0.85, 12.88], [-3.88, -3.49, 13.05], [-5.83, -6.13, 13.22], [-5.83, -8.38, 13.75], [-5.83, -1.27, 15.16], [-5.83, -3.53, 15.69], [-3.88, -6.17, 15.86], [-3.88, -0.36, 16.03], [-3.88, -2.62, 16.56], [-5.83, -3.96, 17.97], [-5.83, -6.21, 18.5], [-5.83, -0.4, 18.67], [-3.88, -3.04, 18.84], [-3.88, -5.3, 19.37], [-5.83, -6.64, 20.78], [-3.88, -0.44, 21.32], [-5.83, -3.08, 21.48], [-3.88, -5.72, 21.65], [-3.88, -7.98, 22.19], [-3.87, -0.86, 23.59], [-3.92, -3.06, 24.11], [-5.83, -5.8, 24.31], [-3.85, -8.4, 24.42], [-5.85, -2.19, 25.04], [-3.8, -3.57, 26.32], [-3.71, -5.68, 26.73], [-4.03, -0.16, 26.99], [-6.03, -2.27, 27.3], [-5.44, -5.2, 28.01], [-7.8, -1.76, 6.84], [-7.79, -4.0, 7.37], [-1.95, -6.45, 7.63], [-2.02, -0.92, 7.67], [-1.96, -3.07, 8.17], [-7.78, -4.31, 9.56], [-7.77, -6.6, 9.96], [-7.74, -0.81, 10.19], [-1.95, -3.46, 10.51], [-1.95, -5.65, 10.98], [-7.77, -7.04, 12.35], [-1.94, -0.85, 12.88], [-7.77, -3.49, 13.05], [-1.94, -6.13, 13.22], [-1.94, -8.38, 13.75], [-1.94, -1.27, 15.16], [-1.94, -3.53, 15.69], [-7.77, -6.17, 15.86], [-7.77, -0.36, 16.03], [-7.77, -2.62, 16.56], [-1.94, -3.96, 17.97], [-1.94, -6.21, 18.5], [-1.94, -0.4, 18.67], [-7.77, -3.04, 18.84], [-7.77, -5.3, 19.37], [-1.94, -6.64, 20.78], [-7.77, -0.44, 21.32], [-1.94, -3.08, 21.48], [-7.77, -5.72, 21.65], [-7.77, -7.98, 22.19], [-7.78, -0.89, 23.58], [-7.71, -3.16, 24.17], [-1.93, -5.82, 24.22], [-7.78, -8.29, 24.46], [-1.92, -2.25, 25.0], [-7.75, -3.57, 26.48], [-7.35, -6.02, 27.59], [-0.01, -0.16, 27.18], [-1.86, -2.76, 27.16], [-2.11, -4.89, 27.98], [-7.5, -2.05, 49.16], [-5.04, -2.67, 48.1], [-3.22, -3.31, 47.83], [-1.36, -3.93, 47.47], [-5.51, -0.35, 46.3], [-1.24, -1.73, 45.0], [-6.27, -2.2, 44.1], [-4.6, -3.05, 43.48], [-2.92, -3.88, 42.87], [-6.89, -0.04, 42.08], [-2.53, -1.47, 40.65], [-7.47, -1.85, 39.87], [-5.79, -2.7, 39.25], [-4.11, -3.53, 38.64], [-1.29, -3.92, 37.85], [-3.72, -1.12, 36.42], [-0.89, -1.5, 35.63], [-6.99, -2.35, 35.02], [-5.29, -3.09, 34.36], [-2.5, -3.58, 33.66], [-5.09, -0.69, 32.11], [-2.28, -1.47, 31.51], [-0.54, -2.01, 30.74], [-6.53, -2.53, 30.09], [-3.91, -3.44, 29.9], [-8.47, -6.27, 49.16], [-6.01, -6.89, 48.1], [-4.19, -7.53, 47.83], [-2.34, -8.15, 47.47], [-6.48, -4.57, 46.3], [-2.21, -5.95, 45.0], [-7.25, -6.42, 44.1], [-5.57, -7.27, 43.48], [-3.89, -8.1, 42.87], [-7.86, -4.26, 42.08], [-3.5, -5.69, 40.65], [-8.44, -6.07, 39.87], [-6.76, -6.92, 39.25], [-5.08, -7.75, 38.64], [-2.26, -8.14, 37.85], [-4.7, -5.35, 36.42], [-1.87, -5.73, 35.63], [-7.96, -6.58, 35.02], [-6.26, -7.32, 34.37], [-3.46, -7.83, 33.62], [-6.08, -5.02, 32.23], [-3.05, -5.67, 31.59], [-1.4, -6.01, 30.58], [-7.4, -6.39, 29.72], [-4.48, -7.57, 29.77]], "largest_force_eV_per_A": 0.07}, "notes_on_the_results": {"warnings": ["In the joined cell, through much of the slab of Cs₂HgO₂, some distances between neighbours have changed by about 0.3 Å beyond any strain, so it may no longer have the structure that is named.", "The comparison with measurements had no search of the whole zone, and took every spin–orbit shift from r²SCAN, so it doesn't test how the edges of Bi₂O₂Se are found here."]}, "run_times": ["structure search with the learned potential PET-MAD and D3 (130 atoms): 261 s on 16 vCPUs (AMD EPYC).", "r²SCAN+rVV10 potentials and edges of a bulk crystal in our DFT code, 2 runs (5 atoms): 5 to 7 s each on 16 vCPUs (AMD EPYC).", "HSE06 band edges of a bulk crystal in our DFT code, 2 runs (5 atoms): 6 to 11 s each on 16 vCPUs (AMD EPYC).", "r²SCAN+rVV10 relaxation of a slab in our DFT code, 3 runs (50 to 130 atoms): 44 to 361 s each on 16 vCPUs (AMD EPYC, Intel Xeon).", "r²SCAN+rVV10 single point of a slab in our DFT code, 3 runs (50 to 130 atoms): 61 to 398 s each on 16 vCPUs (Intel Xeon).", "HSE06 band edges of Bi₂O₂Se, at listed points and over the zone, in our DFT code (5 atoms): 14 s on 16 vCPUs (AMD EPYC).", "HSE06 band edges of Bi₂O₂Se over the zone, without and with spin–orbit coupling, each started from r²SCAN, in our DFT code (5 atoms): 34 s on 16 vCPUs (Intel Xeon).", "HSE06 band edges of Cs₂HgO₂, at listed points and over the zone, in our DFT code (5 atoms): 11 s on 16 vCPUs (AMD EPYC)."]}